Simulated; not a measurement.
{"material": "P-43m Cu₃NbS₄(100) on P4/nmm TmOI(001)", "family": "junctions of semiconductors and insulators", "design": {"substrate": "TmOI", "film": "Cu3NbS4", "fit": 1}, "method": "One abrupt interface between two stoichiometric slabs in vacuum, at 0 K, with the film strained to the substrate. Indices are on the axes of each space group's standard setting. Each crystal was relaxed beforehand in r²SCAN+rVV10 in VASP. The learned potential PET-MAD ranked its faces and endings, and with D3 chose the arrangement, and but for magnetic metals and some other magnets set the film's thinning and inner displacements and each slab's far face, which DFT holds as they are. r²SCAN+rVV10 in our DFT code (PAW, 480 eV, dipole correction) relaxed up to 6 Å on each side of the interface, and the same atoms of each slab alone, for up to three pairs of endings. The values are those of the pair with the highest work of separation less the cost of its two cuts, which is the potential's less what the bare slabs gain in DFT. That pair's bare film is then compared, by its shape, with a table, made once beforehand, of the substrates that this library's calculations relaxed for the same cut of its face. Here the most like of them lies clearly above the lowest in a cell that tiles this one, of those with no more paired anions. So the film is also started from that lowest slab, strained to fit, and relaxed and run in the same way as the search's. It ends 0.27 J/m² lower, so the work of separation, the film's bare levels and the dipole are that film's. The field that carries the film's band edges to the interface in the joined cell is still fitted with the search's own film. Band edges are those of the unstrained bulk crystals in HSE06, plus any spin–orbit shift, lined up by the atoms' potentials in each slab's middle, and followed to the interface along any field there. The spin–orbit shifts of TmOI and Cu₃NbS₄ are from r²SCAN in VASP.", "check_against_measurements": {"summary": "The valence offsets were compared with published measurements on 103 pairs, whatever face was measured, and the conduction offsets on 40, many of them derived from measured gaps. They were 0.91 and 0.93 eV off (root mean square). Half of the valence offsets were within 0.38 eV, but 19 missed by over 1 eV, and the worst by 3.9 eV. Sorted afterwards, those with a face that is said to be made neutral by a partly filled plane, or with a warning of a field, did no better than predicting no change, and those with a gap of over 6 eV were about 1.2 eV off. The work and the dipole are unchecked. About a fifth of the library was added after this comparison: most of its magnets, ordered alloys and semimetals, every crystal of over 24 atoms, and those with Pr, Nd or a noble gas.", "properties": {"valence offset": {"bar": "missed, with a mean error in a change of 0.92 eV, against a bar of 0.35 and 1.76 for predicting no change", "least_change_taken_as_resolved": "0.95 eV"}, "conduction offset": {"bar": "missed, with a mean error in a change of 0.70 eV, against a bar of 0.35 and 1.42 for predicting no change", "least_change_taken_as_resolved": "0.95 eV"}}}, "known_limit": "Where our DFT code holds a lanthanide's 4f shell in the core, it uses pslibrary's PAW files with an added f projector. That projector was set by agreement with VASP, so a repeat in VASP isn't wholly independent.", "warnings": ["The 4f electrons of Tm are held in the core, as for a trivalent atom, by pslibrary's PAW files with an added f projector that was set by agreement with VASP.", "Nothing tests how far the two crystals would react in time, or whether this interface could be grown. Other faces, endings or oxygen contents can give very different values."], "caution": "Some of these results are doubtful; see the notes after them.", "substrate": {"formula": "TmOI", "space_group": "P4/nmm", "lattice_lengths_A": null, "face": "(001)", "cells_in_the_ending": 1, "outer_planes_before_relaxing": "I, Tm at 1.9 Å, O₂ at 3.0 Å", "on_the_relaxed_bare_face": "each element's outermost atom lies at a depth of 0.0 Å for I, 1.9 Å for Tm and 3.0 Å for O", "hse06_gap_eV": 4.01, "r2scan_rvv10_gap_without_spin_orbit_coupling_eV": 3.72, "spin_orbit_coupling_included": true, "bare_ionisation_energy_eV": 6.48, "bare_electron_affinity_eV": 2.48}, "film": {"formula": "Cu3NbS4", "space_group": "P-43m", "lattice_lengths_A": [5.448, 5.448, 5.448], "face": "(100)", "cells_in_the_ending": 2, "outer_planes_before_relaxing": "Cu, S₄ at 1.4 Å, Cu₄Nb₂ at 2.7 Å", "on_the_relaxed_bare_face": "each element's outermost atom lies at a depth of 0.0 Å for S, 1.2 Å for Nb and 1.3 Å for Cu", "note": "The lattice lengths are the unstrained crystal's, and the bare levels the strained film's.", "hse06_gap_eV": 2.58, "r2scan_rvv10_gap_without_spin_orbit_coupling_eV": 1.81, "spin_orbit_coupling_included": true, "bare_ionisation_energy_eV": 6.71, "bare_electron_affinity_eV": 4.14}, "fit": null, "values": {"valence_offset_eV": null, "conduction_offset_eV": null, "work_of_separation_J_per_m2": null, "shortest_distance_across_A": 2.65, "interface_dipole_eV": null, "alignment": null}, "standard_errors": {}, "definitions": {"valence_offset_eV": "The film's valence edge less the substrate's.", "conduction_offset_eV": "The film's conduction edge less the substrate's.", "work_of_separation_J_per_m2": "The energy to part the interface into two relaxed slabs, with the film still strained.", "shortest_distance_across_A": "The shortest distance between an atom of the substrate and one of the film.", "interface_dipole_eV": "How far joining raises the film's levels against the substrate's, from where a common vacuum level puts them."}, "search": ["TmOI ends, before relaxing and in one cell of its face, in I, Tm at 1.9 Å, O₂ at 3.0 Å", "Cu₃NbS₄(100) is made neutral by a partly filled outer plane, and ends, before relaxing and in 2 cells of its face, in Cu, S₄ at 1.4 Å, Cu₄Nb₂ at 2.7 Å", "the potential has no spin, and was given Y in place of Tm"], "other_endings": [], "bonding": "shortest distance across 2.65 Å (Cu–I, the film's atom first); contacts within 1.17 times their covalent radii and 0.7 Å of both atoms' shortest: Cu–I 3.4 per nm² at 2.65 Å", "structure": {"cell_A": [[7.705, 0.0, 0.0], [0.0, 7.705, 0.0], [0.0, 0.0, 51.84]], "symbols": "I Tm O O Tm I I Tm O O Tm I I Tm O O Tm I I Tm O O Tm I I Tm O O Tm I I Tm O O Tm I I Tm O O Tm I I Tm O O Tm I Cu S S S S Cu Cu Nb Cu Cu Nb S S S S Cu Cu S S S S Cu Cu Nb Cu Cu Nb S S S S Cu Cu S S S S Cu Cu Nb Cu Cu Nb S S S S Cu Cu S S S S Cu Cu Nb Cu Cu Nb S S S S Cu", "substrate_atoms": 48, "positions_from_the_learned_potential_A": [[1.93, 7.7, 6.69], [0.0, 1.92, 8.61], [0.0, 7.7, 9.72], [1.93, 1.92, 9.72], [1.93, 0.0, 10.83], [0.0, 1.93, 12.73], [1.93, 0.0, 15.96], [7.7, 1.92, 17.85], [0.0, 0.0, 18.96], [1.92, 1.93, 18.99], [1.9, 0.0, 20.09], [0.0, 1.92, 22.01], [1.93, 3.85, 6.69], [0.0, 5.78, 8.61], [0.0, 3.85, 9.72], [1.93, 5.78, 9.72], [1.93, 3.85, 10.83], [0.0, 5.78, 12.73], [1.93, 3.85, 15.96], [7.7, 5.79, 17.85], [0.0, 3.85, 18.96], [1.92, 5.78, 18.99], [1.89, 3.85, 20.08], [0.0, 5.79, 22.02], [5.78, 7.7, 6.69], [3.85, 1.92, 8.61], [3.85, 7.7, 9.72], [5.78, 1.92, 9.72], [5.78, 0.0, 10.83], [3.85, 1.93, 12.73], [5.78, 0.0, 15.96], [3.85, 1.93, 17.89], [3.85, 7.7, 19.01], [5.78, 1.93, 18.99], [5.8, 0.0, 20.09], [3.85, 1.95, 22.02], [5.78, 3.85, 6.69], [3.85, 5.78, 8.61], [3.85, 3.85, 9.72], [5.78, 5.78, 9.72], [5.78, 3.85, 10.83], [3.85, 5.78, 12.73], [5.78, 3.85, 15.96], [3.85, 5.78, 17.89], [3.85, 3.85, 19.03], [5.78, 5.78, 18.99], [5.81, 3.85, 20.08], [3.85, 5.74, 22.03], [7.68, 3.85, 45.15], [7.7, 1.94, 44.0], [7.69, 5.76, 43.99], [3.84, 5.74, 44.0], [3.84, 1.96, 43.99], [5.73, 1.96, 42.67], [1.97, 1.97, 42.66], [7.7, 3.85, 42.63], [1.97, 5.73, 42.67], [5.73, 5.73, 42.66], [3.85, 7.7, 42.81], [1.87, 3.85, 41.3], [5.82, 3.85, 41.31], [5.71, 7.7, 41.41], [1.98, 7.7, 41.41], [7.69, 3.85, 39.94], [3.84, 7.7, 40.01], [0.0, 1.96, 38.59], [7.69, 5.73, 38.59], [3.85, 5.82, 38.59], [3.84, 1.88, 38.59], [5.77, 1.92, 37.26], [1.93, 1.92, 37.24], [7.7, 3.85, 37.25], [1.92, 5.78, 37.26], [5.78, 5.78, 37.24], [3.85, 7.7, 37.25], [1.88, 3.86, 35.91], [5.82, 3.85, 35.91], [5.73, 0.0, 35.91], [1.97, 7.7, 35.91], [7.7, 3.85, 34.52], [3.85, 7.7, 34.52], [0.0, 1.96, 33.13], [7.69, 5.73, 33.13], [3.85, 5.82, 33.13], [3.84, 1.88, 33.13], [5.77, 1.92, 31.8], [1.93, 1.92, 31.79], [7.7, 3.85, 31.79], [1.92, 5.78, 31.8], [5.78, 5.78, 31.79], [3.85, 7.7, 31.79], [1.88, 3.86, 30.45], [5.82, 3.85, 30.46], [5.73, 0.0, 30.45], [1.97, 7.7, 30.46], [7.7, 3.85, 29.03], [3.85, 7.7, 29.1], [0.0, 1.99, 27.64], [7.7, 5.71, 27.64], [3.85, 5.81, 27.74], [3.85, 1.88, 27.74], [5.75, 1.96, 26.39], [1.97, 1.96, 26.38], [0.0, 3.85, 26.24], [1.96, 5.74, 26.38], [5.74, 5.73, 26.38], [3.85, 7.7, 26.42], [1.96, 3.85, 25.05], [5.75, 3.84, 25.05], [5.75, 7.7, 25.06], [1.96, 7.7, 25.07], [3.86, 7.7, 23.79]], "relaxed_positions_A": [[1.93, 7.7, 6.69], [0.0, 1.92, 8.61], [0.0, 7.7, 9.72], [1.93, 1.92, 9.72], [1.93, 0.0, 10.83], [0.0, 1.93, 12.73], [1.93, 0.0, 15.96], [7.71, 1.92, 17.85], [0.0, -0.0, 18.91], [1.92, 1.93, 18.93], [1.91, 0.0, 19.99], [0.0, 1.92, 21.88], [1.93, 3.85, 6.69], [0.0, 5.78, 8.61], [0.0, 3.85, 9.72], [1.93, 5.78, 9.72], [1.93, 3.85, 10.83], [0.0, 5.78, 12.73], [1.93, 3.85, 15.96], [7.71, 5.78, 17.85], [0.0, 3.85, 18.9], [1.92, 5.78, 18.93], [1.89, 3.85, 19.99], [0.0, 5.78, 21.88], [5.78, 7.7, 6.69], [3.85, 1.92, 8.61], [3.85, 7.7, 9.72], [5.78, 1.92, 9.72], [5.78, 0.0, 10.83], [3.85, 1.93, 12.73], [5.78, 0.0, 15.96], [3.85, 1.93, 17.89], [3.85, 7.71, 18.95], [5.78, 1.93, 18.93], [5.8, 0.0, 19.99], [3.85, 1.96, 21.89], [5.78, 3.85, 6.69], [3.85, 5.78, 8.61], [3.85, 3.85, 9.72], [5.78, 5.78, 9.72], [5.78, 3.85, 10.83], [3.85, 5.78, 12.73], [5.78, 3.85, 15.96], [3.85, 5.78, 17.89], [3.85, 3.85, 18.96], [5.78, 5.78, 18.93], [5.81, 3.85, 19.99], [3.85, 5.74, 21.89], [7.69, 3.85, 45.07], [7.7, 1.94, 43.91], [7.7, 5.76, 43.9], [3.85, 5.74, 43.91], [3.85, 1.96, 43.9], [5.74, 1.96, 42.58], [1.97, 1.97, 42.57], [7.7, 3.85, 42.54], [1.97, 5.73, 42.58], [5.73, 5.73, 42.58], [3.85, 7.7, 42.72], [1.88, 3.85, 41.22], [5.82, 3.85, 41.22], [5.71, 7.7, 41.32], [1.99, 7.7, 41.32], [7.7, 3.84, 39.85], [3.85, 7.7, 39.92], [0.01, 1.96, 38.5], [7.7, 5.73, 38.5], [3.86, 5.81, 38.5], [3.85, 1.88, 38.5], [5.78, 1.92, 37.17], [1.93, 1.92, 37.16], [7.71, 3.84, 37.16], [1.93, 5.77, 37.17], [5.78, 5.77, 37.16], [3.86, 7.7, 37.16], [1.88, 3.85, 35.82], [5.83, 3.84, 35.83], [5.74, 0.0, 35.82], [1.97, 7.7, 35.83], [7.71, 3.84, 34.43], [3.85, 7.7, 34.43], [0.01, 1.96, 33.04], [7.7, 5.73, 33.04], [3.86, 5.81, 33.04], [3.85, 1.88, 33.04], [5.78, 1.92, 31.71], [1.93, 1.92, 31.7], [7.71, 3.84, 31.71], [1.93, 5.77, 31.71], [5.78, 5.77, 31.7], [3.86, 7.7, 31.71], [1.88, 3.85, 30.37], [5.83, 3.84, 30.37], [5.74, 0.0, 30.37], [1.97, 7.7, 30.37], [7.71, 3.85, 28.94], [3.85, 7.7, 29.01], [0.0, 1.98, 27.55], [7.71, 5.71, 27.55], [3.85, 5.81, 27.65], [3.86, 1.89, 27.65], [5.74, 1.97, 26.29], [1.97, 1.97, 26.29], [0.0, 3.85, 26.15], [1.97, 5.73, 26.29], [5.74, 5.73, 26.29], [3.86, 7.7, 26.33], [1.96, 3.85, 24.95], [5.75, 3.85, 24.95], [5.74, 7.7, 24.97], [1.97, 7.7, 24.97], [3.86, 7.7, 23.69]], "largest_force_eV_per_A": 0.028}, "notes_on_the_results": {"warnings": ["In the slab of TmOI, the elements' potentials have shifted from the bulk's by amounts that differ by 0.31 eV, and their mean places its edges.", "Cu₃NbS₄'s bare levels, and so the dipole, are those of its partly filled plane, and may be far from a real surface's. So may the line-up, where the crystals hardly bond.", "Alone, the slab of Cu₃NbS₄ has rearranged, moving an atom of Cu by 3.9 Å. Its bare levels are that slab's, and the work is measured against it.", "The joined cell is the search's own, and wasn't started again from the lower bare film, so it may not be the lowest. A lower one would have a higher work, and could have another line-up and dipole.", "The comparison with measurements had each search's own bare slabs and joined cell, so it doesn't test a work that is found this way."], "why_null": "Values of lattice_lengths_A, fit, valence_offset_eV, conduction_offset_eV, work_of_separation_J_per_m2, interface_dipole_eV and alignment that aren't known to be sound are left out."}, "run_times": ["structure search with the learned potential PET-MAD and D3 (112 atoms): 144 s on 16 vCPUs (AMD EPYC).", "r²SCAN+rVV10 potentials and edges of a bulk crystal in our DFT code, 2 runs (6 to 8 atoms): 6 to 8 s each on 16 vCPUs (AMD EPYC, Intel Xeon).", "HSE06 band edges of a bulk crystal in our DFT code (6 atoms): 29 s on 16 vCPUs (AMD EPYC).", "HSE06 band edges of a bulk crystal in our DFT code (8 atoms): 28 s on 16 vCPUs (AMD EPYC).", "r²SCAN+rVV10 relaxation of a slab in our DFT code, 3 runs (48 to 112 atoms): 44 to 650 s each on 16 vCPUs (AMD EPYC, Intel Xeon).", "r²SCAN+rVV10 single point of a slab in our DFT code, 3 runs (48 to 112 atoms): 21 to 464 s each on 16 vCPUs (AMD EPYC, Intel Xeon).", "r²SCAN+rVV10 relaxation of the film that starts from the table's slab in our DFT code (64 atoms): 139 s on 16 vCPUs (Intel Xeon).", "r²SCAN+rVV10 single point of the film that starts from the table's slab in our DFT code (64 atoms): 139 s on 16 vCPUs (Intel Xeon).", "HSE06 band edges of TmOI, at listed points and over the zone, in our DFT code (6 atoms): 10 s on 16 vCPUs (AMD EPYC).", "HSE06 band edges of Cu₃NbS₄, at listed points and over the zone, in our DFT code (8 atoms): 17 s on 16 vCPUs (AMD EPYC)."]}